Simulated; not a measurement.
{"material": "Pm-3m ZrIr₃(111) on I4₁22 CdAs₂(100)", "family": "metals on semiconductors and insulators", "design": {"substrate": "CdAs2", "film": "ZrIr3", "fit": 1}, "method": "One abrupt interface between two stoichiometric slabs in vacuum, at 0 K, with the film strained to the substrate. Indices are on the axes of each space group's standard setting. Each crystal was relaxed beforehand in r²SCAN+rVV10 in VASP. The learned potential PET-MAD ranked its faces and endings, and with D3 chose the arrangement, and but for magnetic metals and some other magnets set the film's thinning and inner displacements and each slab's far face, which DFT holds as they are. r²SCAN+rVV10 in our DFT code (PAW, 480 eV, dipole correction) relaxed up to 6 Å on each side of the interface, and the same atoms of each slab alone, for up to three pairs of endings. The values are those of the pair with the highest work of separation less the cost of its two cuts, which is the potential's less what the bare slabs gain in DFT. Band edges are those of the unstrained bulk crystals in HSE06, plus any spin–orbit shift from r²SCAN in VASP, lined up by the atoms' potentials in each slab's middle, and followed to the interface along any field there.", "check_against_measurements": {"summary": "The barriers were compared with published measurements on 249 pairs, whatever face was measured and with a pair's two barriers related by its measured gap, and were 0.45 eV off for electrons and 0.53 for holes (root mean square), with the largest misses on wide gaps. Their differences between two substrates under one metal beat predicting none, though for electrons only narrowly without the gaps of over 5 eV, but those between two metals on one substrate didn't: they were 0.44 eV off against 0.38, though 70% of those measured at 0.2 eV or more had the right sign. The works were compared with those of 62 pairs, mostly from liquid drops on ceramics or glass and then raised by 28% (the median by which the solid metals' calculated surface energies exceed their liquids' measured surface tensions), and were 0.76 J/m² too high on average, most of all on nitrides, SiC and diamond, and their differences were worse than predicting none (1.04 against 0.54 J/m²). The dipole is unchecked. Where two metals' barriers were calculated to differ by 0.65 eV or more, the measured difference was typically a third of that, so a ranking of metals is the calculation's, and may not hold in real contacts. The 25 electron barriers that were calculated at 0.6 eV or less, with 1.5 eV or more for holes, were 0.5 eV too low on average. About a fifth of the library was added after this comparison: most of its magnets, ordered alloys and semimetals, every crystal of over 24 atoms, and those with Pr, Nd or a noble gas. Eleven electron barriers with those metals, seven of them Cr's, were then 0.77 eV off, or 0.43 without Cr on BN, which was 2.2 eV too low. Three more were stopped unfinished.", "properties": {"electron barrier": {"bar": "missed, with an error in a change of substrate of 0.63 eV, against a bar of 0.40 and 1.31 for predicting no change", "least_change_taken_as_resolved": "0.65 eV"}, "hole barrier": {"bar": "missed, with an error in a change of substrate of 0.80 eV, against a bar of 0.40 and 1.71 for predicting no change", "least_change_taken_as_resolved": "0.8 eV"}}, "failed": {"a barrier's change between two metals on one substrate": "an error of 0.44 eV, against a bar of 0.40 and 0.38 for predicting no change", "work of separation": "an error in a change of 1.04 J/m², against a bar of 0.45 and 0.54 for predicting no change"}}, "known_limit": "Against measurements of liquid metals on crystals with a gap, this method's works of separation did worse than predicting no change. They are those of ideal, clean faces, and can be many times the measured ones, above all on diamond, SiC and nitrides. Our DFT code often warns that a k-mesh, which is shifted off Γ, lacks the crystal's symmetry. For 107 bulk crystals with that warning, the HSE06 gaps were within 0.1 eV of VASP's. Its effect on the slabs is untested.", "warnings": ["Nothing tests how far the two crystals would react in time, or whether this interface could be grown. Other faces, endings or oxygen contents can give very different values."], "caution": "Some of these results are doubtful; see the notes after them.", "substrate": {"formula": "CdAs2", "space_group": "I4_122", "lattice_lengths_A": [7.997, 7.997, 4.701], "face": "(100)", "cells_in_the_ending": 1, "outer_planes_before_relaxing": "Cd, As at 0.5 Å, As₂ at 2.0 Å (the cut goes through a plane of Cd₂, and leaves it partly filled, with Cd)", "on_the_relaxed_bare_face": "each element's outermost atom lies at a depth of 0.0 Å for As and 1.0 Å for Cd", "hse06_gap_eV": 0.91, "r2scan_rvv10_gap_without_spin_orbit_coupling_eV": 0.6, "spin_orbit_coupling_included": true, "bare_ionisation_energy_eV": 5.15, "bare_electron_affinity_eV": 4.25}, "film": {"formula": "ZrIr3", "space_group": "Pm-3m", "lattice_lengths_A": [3.943, 3.943, 3.943], "face": "(111)", "cells_in_the_ending": 1, "outer_planes_before_relaxing": "ZrIr₃, ZrIr₃ at 2.3 Å", "on_the_relaxed_bare_face": "each element's outermost atom lies at a depth of 0.0 Å for Zr and 0.1 Å for Ir", "note": "The lattice lengths are the unstrained crystal's, and the bare levels the strained film's.", "bare_work_function_eV": 4.88}, "fit": "3 cells of ZrIr₃(111) on 2 of CdAs₂(100), with [11-2] along [01-1], in 75.2 Å² and 144 atoms; the film is strained by −2.6% and −4.4% in the plane and +1.7% along its normal", "values": {"electron_barrier_eV": 0.18, "hole_barrier_eV": 0.73, "work_of_separation_J_per_m2": 2.58, "shortest_distance_across_A": 2.41, "interface_dipole_eV": 0.45}, "standard_errors": {"electron_barrier_eV": 0.2, "hole_barrier_eV": 0.2, "interface_dipole_eV": 0.2}, "definitions": {"electron_barrier_eV": "The substrate's conduction edge less the Fermi level.", "hole_barrier_eV": "The Fermi level less the substrate's valence edge.", "work_of_separation_J_per_m2": "The energy to part the interface into two relaxed slabs, with the film still strained.", "shortest_distance_across_A": "The shortest distance between an atom of the substrate and one of the film.", "interface_dipole_eV": "How far joining raises the film's levels against the substrate's, from where a common vacuum level puts them.", "standard_errors": "Rough allowances for tied endings, a field in a slab, charge in r²SCAN's bands or a semimetal's gap on the k-mesh. They aren't statistical, and leave out the method's own error."}, "search": ["the learned potential PET-MAD, with D3's dispersion, relaxed 32 placings, and has a work of separation of 2.82 J/m² for this one", "CdAs₂ ends, before relaxing and in one cell of its face, in Cd, As at 0.5 Å, As₂ at 2.0 Å (the cut goes through a plane of Cd₂, and leaves it partly filled, with Cd)", "ZrIr₃ ends, before relaxing and in one cell of its face, in ZrIr₃, ZrIr₃ at 2.3 Å"], "other_endings": [], "bonding": "shortest distance across 2.41 Å (Ir–As, the film's atom first); contacts within 1.17 times their covalent radii and 0.7 Å of both atoms' shortest: Ir–As 16.0 per nm² at 2.41–2.54 Å, Ir–Cd 8.0 per nm² at 2.70–2.95 Å, Zr–As 2.7 per nm² at 2.97–3.06 Å", "structure": {"cell_A": [[4.701, 7.997, 0.0], [-4.701, 7.997, 0.0], [0.0, 0.0, 50.4]], "symbols": "Cd As As As As Cd Cd As As As As Cd Cd As As As As Cd Cd As As As As Cd Cd As As As As Cd Cd As As As As Cd Cd As As As As Cd Cd As As As As Cd Cd As As As As Cd Cd As As As As Cd Cd As As As As Cd Cd As As As As Cd Zr Ir Ir Ir Zr Ir Ir Ir Zr Ir Ir Ir Zr Ir Ir Ir Zr Ir Ir Ir Zr Ir Ir Ir Zr Ir Ir Ir Zr Ir Ir Ir Zr Ir Ir Ir Zr Ir Ir Ir Zr Ir Ir Ir Zr Ir Ir Ir Zr Ir Ir Ir Zr Ir Ir Ir Zr Ir Ir Ir Zr Ir Ir Ir Zr Ir Ir Ir Zr Ir Ir Ir", "substrate_atoms": 72, "positions_from_the_learned_potential_A": [[0.08, 8.5, 7.22], [-2.71, 10.2, 7.31], [0.59, 3.61, 8.75], [-1.85, 8.55, 8.92], [-0.54, 10.09, 10.32], [2.3, 4.06, 10.74], [-3.61, 8.09, 11.0], [-0.59, 13.99, 11.36], [2.94, 7.51, 12.86], [0.59, 4.48, 12.86], [1.76, 6.0, 14.37], [-0.0, 8.0, 14.86], [-1.18, 12.0, 14.86], [-2.94, 10.0, 15.34], [0.59, 3.51, 16.86], [-1.76, 8.48, 16.86], [-0.59, 10.0, 18.37], [2.35, 4.0, 18.86], [-3.53, 8.0, 18.86], [-0.59, 13.99, 19.34], [2.94, 7.51, 20.86], [0.59, 4.48, 20.86], [1.76, 6.0, 22.37], [-0.0, 8.0, 22.85], [-1.18, 12.0, 22.85], [-2.94, 10.0, 23.34], [0.59, 3.51, 24.85], [-1.76, 8.48, 24.85], [-0.41, 9.87, 26.4], [-2.12, 12.03, 26.55], [-3.5, 8.25, 27.0], [-0.65, 14.26, 26.64], [3.32, 8.91, 29.71], [0.7, 3.88, 28.54], [1.91, 6.1, 29.8], [-1.19, 11.44, 29.35], [0.08, 0.51, 7.22], [1.99, 10.2, 7.31], [0.59, 11.6, 8.75], [2.85, 8.55, 8.92], [-0.54, 2.1, 10.32], [2.3, 12.06, 10.74], [1.09, 8.09, 11.0], [-0.59, 5.99, 11.36], [-1.76, 7.51, 12.86], [0.59, 12.48, 12.86], [-2.94, 6.0, 14.37], [4.7, 8.0, 14.86], [-1.18, 4.0, 14.86], [1.76, 10.0, 15.34], [0.59, 11.51, 16.86], [2.94, 8.48, 16.86], [-0.59, 2.0, 18.37], [2.35, 12.0, 18.86], [1.18, 8.0, 18.86], [-0.59, 6.0, 19.34], [-1.76, 7.51, 20.86], [0.59, 12.48, 20.86], [-2.94, 6.0, 22.37], [4.7, 8.0, 22.85], [-1.18, 4.0, 22.85], [1.76, 10.0, 23.34], [0.59, 11.51, 24.85], [2.94, 8.48, 24.85], [-0.66, 2.1, 26.39], [-2.46, 4.4, 26.66], [1.59, 7.56, 27.02], [-0.39, 5.8, 27.46], [-2.77, 8.95, 29.73], [0.42, 13.51, 28.66], [-1.32, 6.1, 29.8], [1.84, 11.33, 29.33], [-1.32, 11.57, 43.18], [-1.33, 3.57, 43.15], [1.03, 12.9, 43.15], [1.03, 10.24, 43.16], [1.83, 11.57, 40.9], [1.84, 3.57, 40.89], [-0.52, 10.24, 40.89], [-0.52, 12.9, 40.89], [0.27, 14.24, 38.59], [0.28, 11.57, 38.59], [2.62, 4.91, 38.59], [-2.08, 4.91, 38.59], [-1.29, 11.57, 36.29], [-1.27, 3.57, 36.29], [1.07, 12.91, 36.3], [1.07, 10.23, 36.3], [1.86, 11.57, 34.07], [1.84, 3.56, 33.97], [-0.5, 10.23, 33.99], [-0.48, 12.91, 34.01], [0.3, 14.21, 31.57], [0.33, 11.58, 31.78], [2.68, 4.9, 31.79], [-2.05, 4.88, 31.74], [-1.32, 6.24, 43.18], [3.37, 6.23, 43.15], [1.03, 7.56, 43.15], [1.03, 4.91, 43.16], [1.83, 6.24, 40.9], [-2.87, 6.24, 40.89], [-0.52, 4.91, 40.89], [-0.52, 7.57, 40.89], [0.27, 8.91, 38.59], [0.28, 6.24, 38.59], [-2.08, 7.57, 38.59], [2.62, 7.57, 38.59], [-1.28, 6.24, 36.28], [3.43, 6.24, 36.29], [1.07, 7.58, 36.29], [1.07, 4.9, 36.29], [1.86, 6.23, 34.04], [-2.85, 6.24, 33.94], [-0.48, 4.89, 33.95], [-0.49, 7.58, 33.95], [0.31, 8.93, 31.67], [0.3, 6.25, 31.62], [-2.03, 7.55, 31.59], [2.67, 7.59, 31.66], [3.38, 8.9, 43.18], [-1.33, 8.9, 43.15], [1.03, 2.23, 43.15], [-3.67, 7.57, 43.16], [-2.87, 8.91, 40.9], [1.84, 8.91, 40.89], [4.18, 7.57, 40.89], [-0.52, 2.24, 40.89], [0.27, 3.58, 38.59], [0.28, 0.91, 38.59], [2.62, 10.24, 38.59], [-2.08, 10.24, 38.59], [3.43, 8.91, 36.27], [-1.28, 8.91, 36.28], [1.07, 2.24, 36.28], [-3.63, 7.57, 36.28], [-2.85, 8.9, 33.99], [1.85, 8.9, 33.96], [4.22, 7.56, 33.94], [-0.48, 2.25, 33.91], [0.33, 3.58, 31.5], [0.29, 0.91, 31.52], [2.66, 10.24, 31.67], [-2.02, 10.27, 31.68]], "relaxed_positions_A": [[0.08, 8.5, 7.22], [-2.71, 10.2, 7.31], [0.59, 3.61, 8.75], [-1.85, 8.55, 8.92], [-0.54, 10.09, 10.32], [2.3, 4.06, 10.74], [-3.61, 8.09, 11.0], [-0.59, 13.99, 11.36], [2.94, 7.51, 12.86], [0.59, 4.48, 12.86], [1.76, 6.0, 14.37], [0.0, 8.0, 14.86], [-1.18, 12.0, 14.86], [-2.94, 10.0, 15.34], [0.59, 3.51, 16.86], [-1.76, 8.48, 16.86], [-0.59, 10.0, 18.37], [2.35, 4.0, 18.86], [-3.53, 8.0, 18.86], [-0.59, 13.99, 19.34], [2.94, 7.51, 20.86], [0.59, 4.48, 20.86], [1.76, 6.0, 22.37], [0.0, 8.0, 22.85], [-1.18, 12.0, 22.85], [-2.94, 10.0, 23.34], [0.59, 3.51, 24.85], [-1.76, 8.48, 24.85], [-0.41, 9.88, 26.41], [-2.15, 12.0, 26.57], [-3.51, 8.24, 26.96], [-0.72, 14.25, 26.74], [3.3, 8.9, 29.75], [0.67, 4.0, 28.54], [1.9, 6.04, 29.83], [-1.15, 11.4, 29.38], [0.08, 0.51, 7.22], [1.99, 10.2, 7.31], [0.59, 11.6, 8.75], [2.85, 8.55, 8.92], [-0.54, 2.1, 10.32], [2.3, 12.06, 10.74], [1.09, 8.09, 11.0], [-0.59, 5.99, 11.36], [-1.76, 7.51, 12.86], [0.59, 12.48, 12.86], [-2.94, 6.0, 14.37], [4.7, 8.0, 14.86], [-1.18, 4.0, 14.86], [1.76, 10.0, 15.34], [0.59, 11.51, 16.86], [2.94, 8.48, 16.86], [-0.59, 2.0, 18.37], [2.35, 12.0, 18.86], [1.18, 8.0, 18.86], [-0.59, 6.0, 19.34], [-1.76, 7.51, 20.86], [0.59, 12.48, 20.86], [-2.94, 6.0, 22.37], [4.7, 8.0, 22.85], [-1.18, 4.0, 22.85], [1.76, 10.0, 23.34], [0.59, 11.51, 24.85], [2.94, 8.48, 24.85], [-0.68, 2.1, 26.38], [-2.45, 4.36, 26.66], [1.58, 7.66, 27.06], [-0.43, 5.89, 27.43], [-2.74, 8.95, 29.74], [0.44, 13.51, 28.7], [-1.32, 6.11, 29.83], [1.89, 11.34, 29.37], [-1.3, 11.56, 43.22], [-1.3, 3.56, 43.2], [1.05, 12.89, 43.2], [1.06, 10.23, 43.2], [1.85, 11.56, 40.95], [1.86, 3.56, 40.94], [-0.5, 10.23, 40.93], [-0.5, 12.89, 40.93], [0.3, 14.23, 38.64], [0.3, 11.56, 38.64], [2.65, 4.9, 38.63], [-2.05, 4.9, 38.64], [-1.27, 11.56, 36.32], [-1.25, 3.56, 36.32], [1.09, 12.9, 36.32], [1.09, 10.23, 36.33], [1.87, 11.56, 34.09], [1.85, 3.55, 33.98], [-0.48, 10.21, 34.0], [-0.46, 12.91, 34.02], [0.32, 14.21, 31.59], [0.35, 11.57, 31.81], [2.7, 4.87, 31.79], [-2.04, 4.87, 31.77], [-1.3, 6.23, 43.22], [3.4, 6.22, 43.2], [1.05, 7.55, 43.2], [1.06, 4.9, 43.2], [1.85, 6.23, 40.95], [-2.84, 6.23, 40.94], [-0.5, 4.9, 40.93], [-0.5, 7.56, 40.93], [0.3, 8.9, 38.64], [0.3, 6.23, 38.64], [-2.05, 7.56, 38.63], [2.65, 7.56, 38.64], [-1.26, 6.23, 36.31], [3.45, 6.23, 36.32], [1.09, 7.56, 36.32], [1.09, 4.9, 36.32], [1.88, 6.22, 34.06], [-2.83, 6.23, 33.97], [-0.46, 4.89, 33.97], [-0.47, 7.56, 33.98], [0.32, 8.92, 31.7], [0.3, 6.24, 31.64], [-2.02, 7.55, 31.64], [2.68, 7.57, 31.7], [3.41, 8.89, 43.22], [-1.3, 8.89, 43.2], [1.05, 2.22, 43.2], [-3.64, 7.56, 43.2], [-2.85, 8.9, 40.95], [1.86, 8.9, 40.94], [4.2, 7.56, 40.93], [-0.5, 2.23, 40.93], [0.3, 3.57, 38.64], [0.3, 0.9, 38.64], [2.65, 10.23, 38.63], [-2.05, 10.23, 38.64], [3.44, 8.9, 36.3], [-1.26, 8.9, 36.31], [1.09, 2.23, 36.31], [-3.61, 7.57, 36.31], [-2.83, 8.89, 34.02], [1.87, 8.89, 33.97], [4.24, 7.55, 33.96], [-0.47, 2.24, 33.94], [0.33, 3.57, 31.55], [0.3, 0.89, 31.51], [2.66, 10.23, 31.71], [-2.0, 10.25, 31.7]], "largest_force_eV_per_A": 0.068}, "notes_on_the_results": {"warnings": ["CdAs₂'s bare levels, and so the dipole, are those of its partly filled plane, and may be far from a real surface's. So may the line-up, where the crystals hardly bond.", "The Fermi level has reached r²SCAN's own conduction band, whose carriers hold it back, so the barriers are less sure. The edges are read just behind the relaxed atoms.", "The joined cell has rearranged, moving an atom of Cd in CdAs₂ by 2.3 Å, and another search could end elsewhere.", "The crystals have begun to react or mix, and the values include that. These atoms have lost at least half of their shortest bonds to their own crystal, and are bonded to the other: 1 As of CdAs₂ (from As to Ir) and 1 As of CdAs₂ (from Cd to Ir).", "Alone, the slab of CdAs₂ has rearranged, moving an atom of Cd by 3.1 Å. Its bare levels are that slab's, and the work is measured against it."]}, "run_times": ["structure search with the learned potential PET-MAD and D3 (144 atoms): 395 s on 16 vCPUs (AMD EPYC).", "r²SCAN+rVV10 potentials and edges of a bulk crystal in our DFT code (6 atoms): 7 s on 16 vCPUs (AMD EPYC).", "HSE06 band edges of a bulk crystal in our DFT code (6 atoms): 24 s on 16 vCPUs (AMD EPYC).", "r²SCAN+rVV10 relaxation of a slab in our DFT code, 3 runs (72 to 144 atoms): 194 to 529 s each on 16 vCPUs (Intel Xeon).", "r²SCAN+rVV10 single point of a slab in our DFT code (144 atoms): 387 s on 60 vCPUs (Intel Xeon).", "r²SCAN+rVV10 single point of a slab in our DFT code, 2 runs (72 atoms): 160 to 256 s each on 16 vCPUs (Intel Xeon)."]}